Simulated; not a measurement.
{"property": "the binding of an adsorbed atom to a step, and its effect on the step's energy", "crystal": "fcc Cu", "terrace": "(111)", "step": "the B step (close-packed, with a triangular microfacet)", "guest": "O", "series": ["Adsorbed atoms at the B step (close-packed, with a triangular microfacet) on Cu(111), by the guest", "O adsorbed at steps, by the surface and its step"], "method": "Plane-wave PAW DFT in VASP 6.6.1, in r²SCAN+rVV10, PBEsol and RPBE, with the datasets O and Cu (made for PBE), a cutoff of 400 eV and 0.3 eV of first-order Methfessel–Paxton smearing, from which the energies are extrapolated to none. In rVV10, b is 11.95. PBEsol relaxed the atoms, keeping their symmetry, until no force passed 0.019 eV/Å, with rough real-space projectors and 8 k-points in the whole zone. Each method's energy is a single point on that structure, stretched to the method's own bulk lattice, on 18 k-points in PBEsol and as dense a mesh in the others. The runs have no spin. There is no spin–orbit, zero-point or thermal term. No reconstruction was tried, though some real faces and edges have one. The slab is a (332) vicinal face of 81 atoms, about 5 layers thick with its lowest 39 atoms held, whose terraces are 11.7 Å wide. It has one guest in each 7.6 Å along the steps. All sites share that cell and k-mesh, and the single points have a dipole correction.", "definitions": "The guest was relaxed from 4 hollow, bridge and top sites in the terrace's middle, and from 7 at the step: the hollows beside its edge or its foot, which is the lower terrace's first bare row, and the edge's bridges and tops. Of those starts, 2 were stopped after at most 15 steps, while still moving and over 0.5 eV above the lowest at the same place. Starts that ended alike are listed once, and one that slid to a repeat of a terrace's site nearer to a step is left out, though it can lie lower. Up to three sites at each place, within 0.15 eV of its lowest, then had each method's single point. No vibrations were calculated, so some sites may be saddles. Sites under the surface, at kinks or in place of a host's atom weren't tried, and may lie lower. The binding is the lowest energy in the terrace's middle less the lowest at the step, so a positive one means that the guest gathers at steps. The ratio of occupancies is the Boltzmann factor of that alone, for dilute guests in equilibrium. The change in the step's energy is for moving one guest from the terraces to each 7.6 Å of step. Distances are PBEsol's, with the edge and the terrace's plane taken at the unrelaxed sites, and neighbours' coordinates are along the step, across it towards the lower terrace, and up from the terrace. A change in the work function is from the clean slab's, is converged only to about 0.04 eV, and is left out where a run's density hadn't settled enough for that.", "known_errors": "This method missed our check against 30 observations of whether a guest gathers at steps, which asked it to beat always guessing steps. The sign of r²SCAN+rVV10's binding was right in 27 of the 29 that it was run on, and PBEsol's and RPBE's in 28 of 30, exactly as many as by that guess. Every wrong sign was that of a binding within about 0.06 eV of zero, and r²SCAN+rVV10's for Fe in Pt compared unlike magnetic states. The test is weak: only two of the observed guests stay on terraces, several were seen as rows and not as single atoms, and it doesn't test the binding's size. Those counts are for our usual k-mesh. On a denser one, r²SCAN+rVV10's binding of S on Cu(100) goes from just under zero to 0.02 eV, which makes that sign wrong too. The cell's size is the largest numerical error that we found. In PBEsol tests of guests on Cu, Mo and Ru, terraces about 1.5 times as wide moved the binding by 0.01 to 0.12 eV, which is 5 to 40% of those over 0.1 eV. From five to seven layers, that of Cu in Mo ranged from 0.30 to 0.35 eV. From five to eight, that of In in Cu fell from 0.13 to 0.09 eV, though on a denser k-mesh only from 0.11 to 0.10. Denser meshes moved four guests' bindings by at most 0.02 eV (17%), but that of S on a thinner slab of Cu(100) from 0.03 to 0.06 eV. For 40 guests on Cu and Ag that we chose for their sensitivity to the mesh, one 1.4 times as dense each way as our usual one moved the bindings by a median of 0.03 eV and by at most 0.05 eV, and those over 0.1 eV by 4 to 30%. On Al, a mesh 1.7 times as dense each way as our usual one moved them by up to 0.05 eV, which took that of Ag from 0.25 to 0.20 eV (20%). Relaxing in each method moved those of In and O on Cu, which have no spin, by under 0.01 eV (5%). In r²SCAN+rVV10 it lowered that of Mo in Cu, whose moment differs between methods, by 0.03 eV (19%). Randomly moved starts found no lower site in four cases.", "binding_to_the_step_eV": {"r²SCAN+rVV10": 0.29, "PBEsol": 0.29, "RPBE": 0.25}, "lowest_at_the_step": {"r²SCAN+rVV10": "site 3", "PBEsol": "site 3", "RPBE": "site 3"}, "check_of_the_k_mesh": "On the relaxations' mesh, which is about 1.5 times as coarse each way, PBEsol's binding changes by -71 meV (25%), and its energies relative to the terrace by up to 71 meV.", "log10_of_the_ratio_of_the_best_step_site's_occupancy_to_the_best_terrace_site's": {"25 °C": {"r²SCAN+rVV10": 4.8, "PBEsol": 4.9, "RPBE": 4.3}, "200 °C": {"r²SCAN+rVV10": 3.0, "PBEsol": 3.1, "RPBE": 2.7}, "400 °C": {"r²SCAN+rVV10": 2.1, "PBEsol": 2.2, "RPBE": 1.9}}, "change_in_the_step's_energy_at_this_coverage_meV_per_ang": {"r²SCAN+rVV10": -38, "PBEsol": -38, "RPBE": -33}, "clean_step_energy_from_thicker_slabs_meV_per_ang": {"r²SCAN+rVV10": 125, "PBEsol": 119, "RPBE": 84}, "sites": [{"site": 1, "place": "on the terrace, in an fcc hollow", "nearest_atoms": "3 Cu of the terrace at 1.87 Å", "above_the_terrace's_plane_ang": 1.11, "energy_relative_to_the_lowest_on_the_terrace_eV": {"r²SCAN+rVV10": 0.0, "PBEsol": 0.0, "RPBE": 0.0}, "neighbours_from_the_guest_ang": ["Cu 0.00 -1.53 -1.07", "Cu 1.33 0.77 -1.08", "Cu -1.33 0.77 -1.08", "Cu 2.55 -1.47 -1.17", "Cu -2.55 -1.47 -1.17", "Cu 0.00 2.94 -1.20"]}, {"site": 2, "place": "on the terrace, in an hcp hollow", "nearest_atoms": "3 Cu of the terrace at 1.88 Å", "above_the_terrace's_plane_ang": 1.15, "energy_relative_to_the_lowest_on_the_terrace_eV": {"r²SCAN+rVV10": 0.1, "PBEsol": 0.09, "RPBE": 0.08}, "change_in_the_work_function_eV": {"PBEsol": 0.21}}, {"site": 3, "place": "at the step, in an fcc hollow", "nearest_atoms": "2 Cu of the edge at 1.86 Å and 1 Cu of the terrace at 1.90 Å", "beyond_the_edge_ang": -0.64, "above_the_edge_ang": 1.04, "change_in_the_work_function_eV": {"PBEsol": 0.34}, "neighbours_from_the_guest_ang": ["Cu 1.34 0.62 -1.13", "Cu -1.34 0.62 -1.13", "Cu 0.00 -1.62 -0.99", "Cu 2.55 -1.61 -1.14", "Cu -2.55 -1.61 -1.14"]}, {"site": 4, "place": "at the step", "nearest_atoms": "2 Cu of the edge at 1.86 Å and 1 Cu of the foot at 1.97 Å", "beyond_the_edge_ang": 1.19, "above_the_edge_ang": -0.1, "energy_above_this_place's_lowest_in_the_relaxations_eV": {"PBEsol": 0.27}}, {"site": 5, "place": "at the step, in an hcp hollow", "nearest_atoms": "1 Cu of the edge at 1.87 Å and 2 Cu of the terrace at 1.89 Å", "beyond_the_edge_ang": -1.38, "above_the_edge_ang": 1.12, "energy_above_this_place's_lowest_in_the_relaxations_eV": {"PBEsol": 0.32}}, {"site": 6, "place": "at the step", "nearest_atoms": "1 Cu of the edge at 1.90 Å, 1 Cu of the terrace at 1.91 Å and 2 Cu of the foot at 2.02 Å", "beyond_the_edge_ang": 1.62, "above_the_edge_ang": -0.73, "energy_above_this_place's_lowest_in_the_relaxations_eV": {"PBEsol": 0.43}}, {"site": 7, "place": "at the step", "nearest_atoms": "1 Cu of the edge at 1.69 Å", "beyond_the_edge_ang": 0.8, "above_the_edge_ang": 1.3, "energy_above_this_place's_lowest_in_the_relaxations_eV": {"PBEsol": 2.0}}], "clean_slab_in_PBEsol": {"work_function_eV": 4.74, "atom_of_the_terrace": {"neighbours_within_3.0_ang": 9, "filled_d_states'_centre_relative_to_the_Fermi_level_eV": -2.63}, "atom_of_the_foot": {"neighbours_within_3.0_ang": 11, "filled_d_states'_centre_relative_to_the_Fermi_level_eV": -2.85}, "atom_of_the_edge": {"neighbours_within_3.0_ang": 7, "filled_d_states'_centre_relative_to_the_Fermi_level_eV": -2.46}}, "bulk_lattices_ang": {"r²SCAN+rVV10": {"a": 3.571}, "PBEsol": {"a": 3.57}, "RPBE": {"a": 3.677}}, "run_times": ["r²SCAN+rVV10 fit of a bulk lattice, in VASP (1 atoms): 269 s on 16 vCPUs (AMD EPYC).", "PBEsol fit of a bulk lattice, in VASP (1 atoms): 50 s on 16 vCPUs (AMD EPYC).", "RPBE fit of a bulk lattice, in VASP (1 atoms): 55 s on 16 vCPUs (AMD EPYC).", "PBEsol relaxation of a slab, in VASP (27 atoms): 444 s on 16 vCPUs (AMD EPYC).", "PBEsol relaxation of a slab, in VASP, 9 runs (82 atoms): 1,031 to 5,303 s each on 32 vCPUs (AMD EPYC, Intel Xeon).", "PBEsol relaxation of a slab, in VASP, which ended unfinished, 4 runs (82 atoms): 1,286 to 1,672 s each on 32 vCPUs (AMD EPYC).", "PBEsol single point of a slab, in VASP, 5 runs (81 to 82 atoms): 619 to 3,317 s each on 32 vCPUs (AMD EPYC, Intel Xeon).", "r²SCAN+rVV10 single point of a slab, in VASP, 3 runs (82 atoms): 1,573 to 2,310 s each on 32 vCPUs (AMD EPYC, Intel Xeon).", "RPBE single point of a slab, in VASP, 3 runs (82 atoms): 1,090 to 1,289 s each on 32 vCPUs (AMD EPYC)."]}